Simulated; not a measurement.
{"material": "R-3 MnTiO₃(01-12) on F-43m AlP(110)", "family": "junctions of semiconductors and insulators", "design": {"substrate": "AlP", "film": "MnTiO3", "fit": 1}, "method": "One abrupt interface between two stoichiometric slabs in vacuum, at 0 K, with the film strained to the substrate. Indices are on the axes of each space group's standard setting. Each crystal was relaxed beforehand in r²SCAN+rVV10 in VASP. The learned potential PET-MAD ranked its faces and endings, and with D3 chose the arrangement, and but for magnetic metals and some other magnets set the film's thinning and inner displacements and each slab's far face, which DFT holds as they are. r²SCAN+rVV10 in our DFT code (PAW, 480 eV, dipole correction) relaxed up to 6 Å on each side of the interface, and the same atoms of each slab alone, for up to three pairs of endings. The values are those of the pair with the highest work of separation less the cost of its two cuts, which is the potential's less what the bare slabs gain in DFT. Band edges are those of the unstrained bulk crystals in HSE06, plus any spin–orbit shift from r²SCAN in VASP, lined up by the atoms' potentials in each slab's middle, and followed to the interface along any field there.", "check_against_measurements": {"summary": "The valence offsets were compared with published measurements on 103 pairs, whatever face was measured, and the conduction offsets on 40, many of them derived from measured gaps. They were 0.91 and 0.93 eV off (root mean square). Half of the valence offsets were within 0.38 eV, but 19 missed by over 1 eV, and the worst by 3.9 eV. Sorted afterwards, those with a face that is said to be made neutral by a partly filled plane, or with a warning of a field, did no better than predicting no change, and those with a gap of over 6 eV were about 1.2 eV off. The work and the dipole are unchecked. About a fifth of the library was added after this comparison: most of its magnets, ordered alloys and semimetals, every crystal of over 24 atoms, and those with Pr, Nd or a noble gas.", "properties": {"valence offset": {"bar": "missed, with a mean error in a change of 0.92 eV, against a bar of 0.35 and 1.76 for predicting no change", "least_change_taken_as_resolved": "0.95 eV"}, "conduction offset": {"bar": "missed, with a mean error in a change of 0.70 eV, against a bar of 0.35 and 1.42 for predicting no change", "least_change_taken_as_resolved": "0.95 eV"}}}, "known_limit": "Our DFT code often warns that a k-mesh, which is shifted off Γ, lacks the crystal's symmetry. For 107 bulk crystals with that warning, the HSE06 gaps were within 0.1 eV of VASP's. Its effect on the slabs is untested.", "warnings": ["HSE06 can miss a magnet's gap by over 1 eV. It makes those of iron(III)'s and chromium(III)'s oxides too wide, and those of manganese(II)'s compounds too narrow.", "Nothing tests how far the two crystals would react in time, or whether this interface could be grown. Other faces, endings or oxygen contents can give very different values."], "caution": "Some of these results are doubtful; see the notes after them.", "substrate": {"formula": "AlP", "space_group": "F-43m", "lattice_lengths_A": [5.464, 5.464, 5.464], "face": "(110)", "cells_in_the_ending": 1, "outer_planes_before_relaxing": "AlP, AlP at 1.9 Å", "on_the_relaxed_bare_face": "each element's outermost atom lies at a depth of 0.0 Å for P and 0.6 Å for Al", "hse06_gap_eV": 2.27, "r2scan_rvv10_gap_without_spin_orbit_coupling_eV": 1.86, "spin_orbit_coupling_included": false, "bare_ionisation_energy_eV": 6.29, "bare_electron_affinity_eV": 4.03}, "film": {"formula": "MnTiO3", "space_group": "R-3", "lattice_lengths_A": [5.113, 5.113, 14.144], "face": "(01-12)", "cells_in_the_ending": 1, "outer_planes_before_relaxing": "O₂, MnTi at 0.4 Å, O₂ at 1.2 Å, MnTiO at 2.1 Å", "on_the_relaxed_bare_face": "each element's outermost atom lies at a depth of 0.0 Å for O, 0.4 Å for Mn and 0.6 Å for Ti", "space_group_note": "The group is that without the spins. The cell was relaxed in a magnetic order of lower symmetry.", "note": "The lattice lengths are the unstrained crystal's, and the bare levels the strained film's.", "hse06_gap_eV": 3.36, "r2scan_rvv10_gap_without_spin_orbit_coupling_eV": 1.86, "spin_orbit_coupling_included": false, "bare_ionisation_energy_eV": 5.98, "bare_electron_affinity_eV": 2.63}, "fit": "3 cells of MnTiO₃(01-12) on 4 of AlP(110), with [01-1-1] along [001], in 84.4 Å² and 230 atoms; the film is strained by +0.8% and −1.8% in the plane and +0.7% along its normal", "values": {"valence_offset_eV": -1.07, "conduction_offset_eV": 0.02, "work_of_separation_J_per_m2": 1.21, "shortest_distance_across_A": 1.75, "interface_dipole_eV": -1.37, "alignment": "between types I and II, as the two conduction edges are nearly level"}, "standard_errors": {}, "definitions": {"valence_offset_eV": "The film's valence edge less the substrate's.", "conduction_offset_eV": "The film's conduction edge less the substrate's.", "work_of_separation_J_per_m2": "The energy to part the interface into two relaxed slabs, with the film still strained.", "shortest_distance_across_A": "The shortest distance between an atom of the substrate and one of the film.", "interface_dipole_eV": "How far joining raises the film's levels against the substrate's, from where a common vacuum level puts them."}, "search": ["the learned potential PET-MAD, with D3's dispersion, relaxed 32 placings, and has a work of separation of 1.03 J/m² for this one", "AlP ends, before relaxing and in one cell of its face, in AlP, AlP at 1.9 Å", "MnTiO₃ ends, before relaxing and in one cell of its face, in O₂, MnTi at 0.4 Å, O₂ at 1.2 Å, MnTiO at 2.1 Å", "the potential has no spin, and was given Mg in place of Mn"], "other_endings": [], "bonding": "shortest distance across 1.75 Å (O–Al, the film's atom first); contacts within 1.17 times their covalent radii and 0.7 Å of both atoms' shortest: O–Al 3.6 per nm² at 1.75–1.79 Å, Mn–P 4.7 per nm² at 2.46–2.88 Å, Mn–Al 1.2 per nm² at 2.91 Å", "magnetism": ["bulk MnTiO₃ is antiferromagnetic, with 4.4 µB on Mn, which came lowest from 8 collinear starts in VASP's r²SCAN before it was relaxed, though another nearly ties with it; longer and non-collinear orders weren't tried, and the real crystal's may differ", "in our DFT code's spheres, which differ from VASP's, its magnetic atoms nearest the interface have 4.0 µB on Mn, against 3.9 µB on Mn at the bare face; inside the slab they have 4.0 µB on Mn", "MnTiO₃'s cells are counted as magnetic ones, and its slab's moments needn't cancel", "with spins started as in the bulk, the joined cell has 0.0 µB, and its parts 0.0"], "moments_of_the_structures_atoms_bohr_magnetons": [0.0, 0.0, 0.0, 0.0, 0.0, -0.0, -0.0, 0.0, 0.0, -0.0, 0.0, 0.0, 0.0, -0.0, 0.0, 0.0, 0.01, 0.01, 0.0, 0.02, 0.0, 0.0, -0.0, 0.0, 0.0, -0.0, -0.0, 0.0, 0.0, -0.0, -0.0, 0.0, 0.0, -0.0, 0.0, 0.0, 0.0, 0.0, 0.0, 0.01, 0.0, 0.0, -0.0, 0.0, 0.0, -0.0, -0.0, 0.0, 0.0, -0.0, -0.0, 0.0, 0.0, 0.0, 0.0, 0.0, 0.01, 0.0, 0.0, 0.01, 0.0, 0.0, 0.0, 0.0, 0.0, -0.0, -0.0, 0.0, 0.0, -0.0, 0.0, 0.0, 0.0, 0.0, 0.0, 0.0, 0.01, 0.01, 0.0, 0.02, 0.01, -0.01, -3.87, -0.09, 0.01, 0.01, -0.02, 3.95, 0.0, -0.02, -0.0, 0.0, -3.93, -0.03, 0.0, -0.0, 0.01, 4.0, -0.01, 0.0, -0.0, 0.0, -4.01, -0.02, 0.0, -0.0, 0.01, 4.01, -0.01, 0.0, -0.0, 0.0, -4.01, -0.01, 0.0, -0.0, 0.0, 4.0, -0.02, 0.0, -0.01, 0.0, -3.96, 0.0, -0.0, 0.0, 0.06, 3.96, 0.01, 0.01, 0.01, -0.01, -3.87, -0.09, 0.01, 0.01, -0.02, 3.95, 0.0, -0.02, -0.0, 0.0, -3.93, -0.03, 0.0, -0.0, 0.01, 4.0, -0.01, 0.0, -0.0, 0.0, -4.01, -0.02, 0.0, -0.0, 0.01, 4.01, -0.0, 0.0, -0.0, 0.0, -4.0, -0.01, 0.0, -0.0, 0.0, 4.01, -0.02, 0.0, -0.01, -0.0, -3.93, -0.0, -0.01, 0.0, 0.02, 4.02, 0.03, 0.0, 0.01, -0.01, -3.87, -0.09, 0.01, 0.01, -0.02, 3.95, 0.0, -0.02, -0.0, 0.0, -3.93, -0.03, 0.0, -0.0, 0.01, 4.0, -0.01, 0.0, -0.0, 0.0, -4.01, -0.02, 0.0, -0.0, 0.01, 4.0, -0.0, 0.0, -0.0, 0.0, -4.02, -0.02, 0.0, -0.0, -0.01, 4.02, -0.01, 0.01, -0.0, 0.0, -3.99, -0.02, -0.01, 0.01, 0.07, 4.0, 0.0, 0.01], "structure": {"cell_A": [[0.0, 5.464, 0.0], [-15.453, 0.0, 0.0], [0.0, 0.0, 50.4]], "symbols": "Al P Al P Al P Al P Al P Al P Al P Al P Al P Al P Al P Al P Al P Al P Al P Al P Al P Al P Al P Al P Al P Al P Al P Al P Al P Al P Al P Al P Al P Al P Al P Al P Al P Al P Al P Al P Al P Al P Al P Al P O O Mn Ti O O Ti Mn O O O O Mn Ti O O Ti Mn O O O O Mn Ti O O Ti Mn O O O O Mn Ti O O Ti Mn O O O O Mn Ti O O Ti Mn O O O O Mn Ti O O Ti Mn O O O O Mn Ti O O Ti Mn O O O O Mn Ti O O Ti Mn O O O O Mn Ti O O Ti Mn O O O O Mn Ti O O Ti Mn O O O O Mn Ti O O Ti Mn O O O O Mn Ti O O Ti Mn O O O O Mn Ti O O Ti Mn O O O O Mn Ti O O Ti Mn O O O O Mn Ti O O Ti Mn O O", "substrate_atoms": 80, "positions_from_the_learned_potential_A": [[-9.66, 2.33, 7.42], [-11.6, 1.22, 6.81], [-11.59, 0.0, 8.83], [-9.66, 4.1, 8.93], [-9.66, 2.72, 10.86], [-11.59, 1.34, 10.82], [-11.59, 0.0, 12.77], [-9.66, 4.1, 12.77], [-9.66, 2.73, 14.7], [-11.59, 1.37, 14.7], [-11.59, 0.0, 16.63], [-9.66, 4.1, 16.63], [-9.66, 2.73, 18.57], [-11.59, 1.37, 18.57], [-11.62, 5.45, 20.52], [-9.68, 4.09, 20.48], [-9.68, 2.65, 22.37], [-11.58, 1.28, 22.51], [-11.38, 5.21, 24.35], [-9.52, 3.76, 24.4], [-5.8, 2.33, 7.42], [-7.73, 1.22, 6.81], [-7.73, 0.0, 8.83], [-5.8, 4.1, 8.93], [-5.79, 2.72, 10.86], [-7.73, 1.34, 10.82], [-7.73, 0.0, 12.77], [-5.8, 4.1, 12.77], [-5.8, 2.73, 14.7], [-7.73, 1.37, 14.7], [-7.73, 0.0, 16.63], [-5.8, 4.1, 16.63], [-5.8, 2.73, 18.57], [-7.73, 1.37, 18.57], [-7.72, 5.43, 20.42], [-5.8, 4.09, 20.48], [-5.8, 2.76, 22.45], [-7.72, 1.37, 22.3], [-7.73, 5.02, 23.7], [-5.79, 4.12, 24.38], [-1.94, 2.33, 7.42], [-3.87, 1.22, 6.81], [-3.86, 0.0, 8.83], [-1.93, 4.1, 8.93], [-1.93, 2.72, 10.86], [-3.86, 1.34, 10.82], [-3.86, 0.0, 12.77], [-1.93, 4.1, 12.77], [-1.93, 2.73, 14.7], [-3.86, 1.37, 14.7], [-3.86, 0.0, 16.63], [-1.93, 4.1, 16.63], [-1.93, 2.73, 18.57], [-3.86, 1.37, 18.57], [-3.85, 5.44, 20.45], [-1.9, 4.1, 20.49], [-1.93, 2.75, 22.46], [-3.88, 1.46, 22.25], [-3.97, 0.09, 24.09], [-2.11, 4.19, 24.26], [-13.53, 2.33, 7.42], [-0.0, 1.22, 6.81], [-0.0, 0.0, 8.83], [-13.52, 4.1, 8.93], [-13.52, 2.72, 10.86], [-15.45, 1.34, 10.82], [0.0, 0.0, 12.77], [-13.52, 4.1, 12.77], [-13.52, 2.73, 14.7], [0.0, 1.37, 14.7], [0.0, 0.0, 16.63], [-13.52, 4.1, 16.63], [-13.52, 2.73, 18.57], [0.0, 1.37, 18.57], [-15.43, 0.03, 20.58], [-13.53, 4.05, 20.55], [-13.5, 2.71, 22.57], [-15.45, 1.38, 22.58], [-0.05, 5.28, 24.45], [-13.49, 4.05, 24.48], [-1.35, 2.23, 43.59], [-0.45, 5.05, 43.48], [-15.1, 3.18, 43.18], [-12.18, 0.6, 43.07], [-13.48, 4.51, 42.62], [-13.99, 1.61, 42.49], [-14.85, 0.13, 41.77], [-12.44, 3.0, 41.74], [-1.21, 0.86, 41.37], [-0.23, 3.67, 41.27], [-14.24, 0.03, 40.01], [-13.26, 2.78, 39.87], [-12.4, 0.82, 39.55], [-14.97, 3.55, 39.58], [-0.53, 2.16, 38.89], [-1.08, 4.68, 38.77], [-12.4, 3.27, 38.05], [-14.97, 0.59, 38.0], [-14.11, 4.05, 37.78], [-13.12, 1.38, 37.57], [-1.37, 3.14, 36.31], [-0.38, 0.48, 36.11], [-14.96, 3.94, 35.88], [-12.39, 1.26, 35.83], [-13.41, 5.31, 35.11], [-13.96, 2.37, 34.99], [-14.97, 0.96, 34.28], [-12.4, 3.75, 34.23], [-1.23, 1.74, 34.0], [-0.24, 4.54, 33.79], [-14.24, 0.83, 32.54], [-13.25, 3.63, 32.33], [-12.39, 1.63, 32.1], [-14.96, 4.42, 32.05], [-0.52, 3.0, 31.35], [-1.06, 0.11, 31.26], [-12.39, 4.17, 30.58], [-14.95, 1.42, 30.61], [-14.09, 4.94, 30.27], [-13.1, 2.2, 30.15], [-1.41, 4.1, 28.86], [-0.39, 1.32, 28.72], [-14.99, 4.82, 28.47], [-12.48, 2.11, 28.42], [-13.46, 0.71, 27.7], [-13.97, 3.27, 27.69], [-15.1, 1.85, 27.05], [-12.52, 4.56, 26.9], [-1.14, 2.77, 26.78], [-0.23, 0.24, 26.21], [-6.5, 2.23, 43.59], [-5.6, 5.05, 43.48], [-4.8, 3.18, 43.18], [-1.88, 0.6, 43.07], [-3.18, 4.51, 42.62], [-3.69, 1.61, 42.49], [-4.54, 0.13, 41.77], [-2.14, 3.0, 41.74], [-6.36, 0.86, 41.37], [-5.38, 3.67, 41.27], [-3.94, 0.03, 40.01], [-2.96, 2.78, 39.87], [-2.1, 0.82, 39.55], [-4.67, 3.55, 39.58], [-5.68, 2.16, 38.89], [-6.23, 4.68, 38.77], [-2.1, 3.27, 38.05], [-4.67, 0.59, 38.0], [-3.81, 4.05, 37.78], [-2.81, 1.38, 37.57], [-6.52, 3.14, 36.31], [-5.53, 0.48, 36.11], [-4.66, 3.94, 35.88], [-2.08, 1.26, 35.83], [-3.1, 5.31, 35.11], [-3.65, 2.37, 34.99], [-4.67, 0.96, 34.28], [-2.1, 3.75, 34.23], [-6.38, 1.74, 34.0], [-5.39, 4.54, 33.79], [-3.94, 0.83, 32.54], [-2.95, 3.63, 32.33], [-2.08, 1.63, 32.1], [-4.66, 4.42, 32.05], [-5.67, 2.98, 31.32], [-6.22, 0.06, 31.21], [-2.08, 4.17, 30.58], [-4.67, 1.41, 30.55], [-3.77, 4.96, 30.29], [-2.82, 2.25, 30.12], [-6.55, 3.99, 28.76], [-5.54, 1.16, 28.6], [-4.66, 4.78, 28.55], [-2.13, 2.14, 28.4], [-3.1, 0.73, 27.74], [-3.67, 3.36, 27.53], [-4.72, 1.94, 26.95], [-2.08, 4.61, 26.79], [-6.49, 2.43, 26.69], [-4.26, 1.12, 25.47], [-11.65, 2.23, 43.59], [-10.75, 5.05, 43.48], [-9.95, 3.18, 43.18], [-7.03, 0.6, 43.07], [-8.33, 4.51, 42.62], [-8.84, 1.61, 42.49], [-9.7, 0.13, 41.77], [-7.29, 3.0, 41.74], [-11.52, 0.86, 41.37], [-10.53, 3.67, 41.27], [-9.09, 0.03, 40.01], [-8.11, 2.78, 39.87], [-7.25, 0.82, 39.55], [-9.82, 3.55, 39.58], [-10.83, 2.16, 38.89], [-11.38, 4.68, 38.77], [-7.25, 3.27, 38.05], [-9.82, 0.59, 38.0], [-8.96, 4.05, 37.78], [-7.96, 1.38, 37.57], [-11.67, 3.14, 36.31], [-10.68, 0.48, 36.11], [-9.81, 3.94, 35.88], [-7.24, 1.26, 35.83], [-8.26, 5.31, 35.11], [-8.81, 2.37, 34.99], [-9.82, 0.96, 34.28], [-7.25, 3.75, 34.23], [-11.53, 1.74, 34.0], [-10.54, 4.54, 33.79], [-9.09, 0.83, 32.54], [-8.1, 3.63, 32.33], [-7.24, 1.63, 32.1], [-9.81, 4.42, 32.05], [-10.82, 3.0, 31.34], [-11.36, 0.11, 31.25], [-7.22, 4.08, 30.48], [-9.8, 1.41, 30.55], [-8.93, 4.9, 30.23], [-7.94, 2.14, 30.07], [-11.7, 4.05, 28.87], [-10.72, 1.24, 28.62], [-9.81, 4.69, 28.46], [-7.37, 1.84, 28.29], [-8.37, 0.47, 27.47], [-8.87, 3.08, 27.6], [-10.12, 1.76, 26.88], [-7.46, 4.2, 26.73], [-11.52, 2.8, 26.76], [-11.01, 0.28, 26.05]], "relaxed_positions_A": [[-9.66, 2.33, 7.42], [-11.6, 1.22, 6.81], [-11.59, 0.0, 8.83], [-9.66, 4.1, 8.93], [-9.66, 2.72, 10.86], [-11.59, 1.34, 10.82], [-11.59, 0.0, 12.77], [-9.66, 4.1, 12.77], [-9.66, 2.73, 14.7], [-11.59, 1.37, 14.7], [-11.59, 0.0, 16.63], [-9.66, 4.1, 16.63], [-9.66, 2.73, 18.57], [-11.59, 1.37, 18.57], [-11.62, 5.45, 20.49], [-9.67, 4.1, 20.48], [-9.67, 2.66, 22.35], [-11.56, 1.29, 22.47], [-11.36, 5.24, 24.28], [-9.5, 3.77, 24.41], [-5.8, 2.33, 7.42], [-7.73, 1.22, 6.81], [-7.73, 0.0, 8.83], [-5.8, 4.1, 8.93], [-5.79, 2.72, 10.86], [-7.73, 1.34, 10.82], [-7.73, 0.0, 12.77], [-5.8, 4.1, 12.77], [-5.8, 2.73, 14.7], [-7.73, 1.37, 14.7], [-7.73, 0.0, 16.63], [-5.8, 4.1, 16.63], [-5.8, 2.73, 18.57], [-7.73, 1.37, 18.57], [-7.72, 5.42, 20.4], [-5.8, 4.09, 20.48], [-5.79, 2.76, 22.44], [-7.72, 1.39, 22.27], [-7.75, 5.06, 23.66], [-5.81, 4.14, 24.37], [-1.94, 2.33, 7.42], [-3.87, 1.22, 6.81], [-3.86, 0.0, 8.83], [-1.93, 4.1, 8.93], [-1.93, 2.72, 10.86], [-3.86, 1.34, 10.82], [-3.86, 0.0, 12.77], [-1.93, 4.1, 12.77], [-1.93, 2.73, 14.7], [-3.86, 1.37, 14.7], [-3.86, 0.0, 16.63], [-1.93, 4.1, 16.63], [-1.93, 2.73, 18.57], [-3.86, 1.37, 18.57], [-3.85, 5.44, 20.44], [-1.9, 4.11, 20.49], [-1.93, 2.76, 22.44], [-3.87, 1.46, 22.24], [-3.97, 0.1, 24.09], [-2.09, 4.19, 24.26], [-13.53, 2.33, 7.42], [-0.0, 1.22, 6.81], [-0.0, 0.0, 8.83], [-13.52, 4.1, 8.93], [-13.52, 2.72, 10.86], [-15.45, 1.34, 10.82], [0.0, 0.0, 12.77], [-13.52, 4.1, 12.77], [-13.52, 2.73, 14.7], [0.0, 1.37, 14.7], [0.0, 0.0, 16.63], [-13.52, 4.1, 16.63], [-13.52, 2.73, 18.57], [0.0, 1.37, 18.57], [-15.43, 0.03, 20.55], [-13.52, 4.06, 20.54], [-13.48, 2.72, 22.52], [-15.44, 1.39, 22.52], [-0.02, 5.31, 24.34], [-13.46, 4.05, 24.45], [-1.37, 2.2, 43.77], [-0.48, 5.02, 43.67], [-15.13, 3.14, 43.36], [-12.21, 0.56, 43.25], [-13.5, 4.48, 42.81], [-14.02, 1.58, 42.67], [-14.87, 0.1, 41.95], [-12.47, 2.97, 41.92], [-1.24, 0.83, 41.55], [-0.26, 3.64, 41.45], [-14.27, -0.01, 40.19], [-13.29, 2.74, 40.05], [-12.42, 0.78, 39.73], [-15.0, 3.52, 39.76], [-0.56, 2.12, 39.07], [-1.1, 4.65, 38.95], [-12.43, 3.23, 38.23], [-15.0, 0.56, 38.19], [-14.14, 4.02, 37.96], [-13.14, 1.35, 37.75], [-1.39, 3.11, 36.5], [-0.4, 0.44, 36.29], [-14.99, 3.9, 36.06], [-12.41, 1.23, 36.01], [-13.43, 5.28, 35.29], [-13.98, 2.34, 35.17], [-15.0, 0.93, 34.46], [-12.42, 3.71, 34.41], [-1.26, 1.71, 34.18], [-0.26, 4.51, 33.97], [-14.27, 0.8, 32.72], [-13.28, 3.6, 32.51], [-12.41, 1.59, 32.28], [-14.99, 4.38, 32.23], [-0.54, 2.98, 31.5], [-1.07, 0.05, 31.41], [-12.39, 4.11, 30.7], [-14.96, 1.43, 30.66], [-14.09, 4.9, 30.42], [-13.09, 2.21, 30.21], [-1.43, 4.08, 28.99], [-0.43, 1.3, 28.73], [-15.0, 4.78, 28.6], [-12.47, 2.17, 28.44], [-13.45, 0.74, 27.72], [-13.97, 3.28, 27.71], [-15.11, 1.85, 27.07], [-12.58, 4.61, 26.75], [-1.15, 2.82, 26.83], [-0.16, 0.39, 26.05], [-6.53, 2.2, 43.77], [-5.63, 5.02, 43.67], [-4.83, 3.14, 43.36], [-1.9, 0.56, 43.25], [-3.2, 4.48, 42.81], [-3.71, 1.58, 42.67], [-4.57, 0.1, 41.95], [-2.17, 2.97, 41.92], [-6.39, 0.83, 41.55], [-5.41, 3.64, 41.45], [-3.96, -0.01, 40.19], [-2.99, 2.74, 40.05], [-2.12, 0.78, 39.73], [-4.69, 3.52, 39.76], [-5.71, 2.12, 39.07], [-6.26, 4.65, 38.95], [-2.12, 3.23, 38.23], [-4.7, 0.56, 38.19], [-3.83, 4.02, 37.96], [-2.84, 1.35, 37.75], [-6.54, 3.11, 36.5], [-5.55, 0.44, 36.29], [-4.69, 3.9, 36.06], [-2.11, 1.23, 36.01], [-3.13, 5.28, 35.29], [-3.68, 2.34, 35.17], [-4.7, 0.93, 34.46], [-2.12, 3.71, 34.41], [-6.41, 1.71, 34.18], [-5.42, 4.51, 33.97], [-3.97, 0.8, 32.72], [-2.98, 3.6, 32.51], [-2.11, 1.59, 32.28], [-4.69, 4.38, 32.23], [-5.69, 2.96, 31.49], [-6.24, 0.01, 31.36], [-2.11, 4.11, 30.7], [-4.7, 1.41, 30.59], [-3.8, 4.9, 30.42], [-2.81, 2.24, 30.18], [-6.55, 3.91, 28.92], [-5.58, 1.15, 28.63], [-4.7, 4.73, 28.6], [-2.15, 2.18, 28.42], [-3.11, 0.73, 27.77], [-3.68, 3.32, 27.57], [-4.71, 1.88, 26.97], [-2.07, 4.68, 26.67], [-6.46, 2.45, 26.72], [-4.23, 1.18, 25.45], [-11.68, 2.2, 43.77], [-10.78, 5.02, 43.67], [-9.98, 3.14, 43.36], [-7.05, 0.56, 43.25], [-8.35, 4.48, 42.81], [-8.87, 1.58, 42.67], [-9.72, 0.1, 41.95], [-7.32, 2.97, 41.92], [-11.54, 0.83, 41.55], [-10.56, 3.64, 41.45], [-9.12, -0.01, 40.19], [-8.14, 2.74, 40.05], [-7.27, 0.78, 39.73], [-9.85, 3.52, 39.76], [-10.86, 2.12, 39.07], [-11.41, 4.65, 38.95], [-7.27, 3.23, 38.23], [-9.85, 0.56, 38.19], [-8.98, 4.02, 37.96], [-7.99, 1.35, 37.75], [-11.69, 3.11, 36.5], [-10.7, 0.44, 36.29], [-9.84, 3.9, 36.06], [-7.26, 1.23, 36.01], [-8.28, 5.28, 35.29], [-8.83, 2.34, 35.17], [-9.85, 0.93, 34.46], [-7.27, 3.71, 34.41], [-11.56, 1.71, 34.18], [-10.57, 4.51, 33.97], [-9.12, 0.8, 32.72], [-8.13, 3.6, 32.51], [-7.26, 1.59, 32.28], [-9.84, 4.38, 32.23], [-10.84, 2.97, 31.5], [-11.36, 0.06, 31.4], [-7.23, 4.04, 30.6], [-9.82, 1.4, 30.6], [-8.94, 4.85, 30.37], [-7.95, 2.13, 30.13], [-11.7, 4.03, 29.01], [-10.74, 1.24, 28.62], [-9.79, 4.66, 28.53], [-7.37, 1.89, 28.31], [-8.37, 0.5, 27.47], [-8.85, 3.08, 27.59], [-10.11, 1.75, 26.89], [-7.5, 4.22, 26.43], [-11.51, 2.85, 26.81], [-10.98, 0.39, 25.92]], "largest_force_eV_per_A": 0.074}, "notes_on_the_results": {"warnings": ["The joined cell has rearranged, moving an atom of O in MnTiO₃ by 2.0 Å, and another search could end elsewhere.", "The crystals have begun to react or mix, and the values include that. These atoms have lost at least half of their shortest bonds to their own crystal, and are bonded to the other: 1 O of MnTiO₃ (from Mn to Al)."]}, "run_times": ["structure search with the learned potential PET-MAD and D3 (230 atoms): 724 s on 16 vCPUs (AMD EPYC).", "r²SCAN+rVV10 potentials and edges of a bulk crystal in our DFT code, 2 runs (2 to 10 atoms): 12 to 14 s each on 16 vCPUs (AMD EPYC).", "HSE06 band edges of a bulk crystal in our DFT code, 2 runs (2 to 10 atoms): 4 to 20 s each on 16 vCPUs (AMD EPYC).", "r²SCAN+rVV10 relaxation of a slab in our DFT code (230 atoms): 2,604 s on 60 vCPUs (Intel Xeon).", "r²SCAN+rVV10 single point of a slab in our DFT code (230 atoms): 530 s on 60 vCPUs (Intel Xeon).", "r²SCAN+rVV10 relaxation of a slab in our DFT code, 2 runs (80 to 150 atoms): 27 to 862 s each on 16 vCPUs (AMD EPYC, Intel Xeon).", "r²SCAN+rVV10 single point of a slab in our DFT code, 2 runs (80 to 150 atoms): 19 to 197 s each on 16 vCPUs (AMD EPYC)."]}